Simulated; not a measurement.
{"material": "I4/mmm SrO₂(001) on Fd-3m Lu₂Sn₂O₇(110)", "family": "junctions of semiconductors and insulators", "design": {"substrate": "Lu2Sn2O7", "film": "SrO2", "fit": 1}, "method": "One abrupt interface between two stoichiometric slabs in vacuum, at 0 K, with the film strained to the substrate. Indices are on the axes of each space group's standard setting. Each crystal was relaxed beforehand in r²SCAN+rVV10 in VASP. The learned potential PET-MAD ranked its faces and endings, and with D3 chose the arrangement, and but for magnetic metals and some other magnets set the film's thinning and inner displacements and each slab's far face, which DFT holds as they are. r²SCAN+rVV10 in our DFT code (PAW, 480 eV, dipole correction) relaxed up to 6 Å on each side of the interface, and the same atoms of each slab alone, for up to three pairs of endings. The values are those of the pair with the highest work of separation less the cost of its two cuts, which is the potential's less what the bare slabs gain in DFT. Band edges are those of the unstrained bulk crystals in HSE06, plus any spin–orbit shift from r²SCAN in VASP, lined up by the atoms' potentials in each slab's middle, and followed to the interface along any field there.", "check_against_measurements": {"summary": "The valence offsets were compared with published measurements on 103 pairs, whatever face was measured, and the conduction offsets on 40, many of them derived from measured gaps. They were 0.91 and 0.93 eV off (root mean square). Half of the valence offsets were within 0.38 eV, but 19 missed by over 1 eV, and the worst by 3.9 eV. Sorted afterwards, those with a face that is said to be made neutral by a partly filled plane, or with a warning of a field, did no better than predicting no change, and those with a gap of over 6 eV were about 1.2 eV off. The work and the dipole are unchecked. About a fifth of the library was added after this comparison: most of its magnets, ordered alloys and semimetals, every crystal of over 24 atoms, and those with Pr, Nd or a noble gas.", "properties": {"valence offset": {"bar": "missed, with a mean error in a change of 0.92 eV, against a bar of 0.35 and 1.76 for predicting no change", "least_change_taken_as_resolved": "0.95 eV"}, "conduction offset": {"bar": "missed, with a mean error in a change of 0.70 eV, against a bar of 0.35 and 1.42 for predicting no change", "least_change_taken_as_resolved": "0.95 eV"}}}, "known_limit": "Where our DFT code holds a lanthanide's 4f shell in the core, it uses pslibrary's PAW files with an added f projector. That projector was set by agreement with VASP, so a repeat in VASP isn't wholly independent. Our DFT code often warns that a k-mesh, which is shifted off Γ, lacks the crystal's symmetry. For 107 bulk crystals with that warning, the HSE06 gaps were within 0.1 eV of VASP's. Its effect on the slabs is untested.", "warnings": ["The 4f electrons of Lu are held in the core, as for a trivalent atom, by pslibrary's PAW files with an added f projector that was set by agreement with VASP.", "Nothing tests how far the two crystals would react in time, or whether this interface could be grown. Other faces, endings or oxygen contents can give very different values."], "caution": "Some of these results are doubtful; see the notes after them.", "substrate": {"formula": "Lu2Sn2O7", "space_group": "Fd-3m", "lattice_lengths_A": [10.24, 10.24, 10.24], "face": "(110)", "cells_in_the_ending": 1, "outer_planes_before_relaxing": "LuSnO₂, O₂ at 0.5 Å, Lu₂Sn₂O₆ at 2.0 Å (the cut goes through a plane of Lu₂Sn₂O₄, and leaves it partly filled, with LuSnO₂)", "on_the_relaxed_bare_face": "each element's outermost atom lies at a depth of 0.0 Å for O, 0.1 Å for Sn and 0.3 Å for Lu", "hse06_gap_eV": 4.45, "r2scan_rvv10_gap_without_spin_orbit_coupling_eV": 3.46, "spin_orbit_coupling_included": true, "bare_ionisation_energy_eV": 7.24, "bare_electron_affinity_eV": 2.79}, "film": {"formula": "SrO2", "space_group": "I4/mmm", "lattice_lengths_A": [3.532, 3.532, 6.64], "face": "(001)", "cells_in_the_ending": 1, "outer_planes_before_relaxing": "O, Sr at 0.7 Å, O at 1.5 Å", "on_the_relaxed_bare_face": "each element's outermost atom lies at a depth of 0.0 Å for O and 0.8 Å for Sr", "note": "The lattice lengths are the unstrained crystal's, and the bare levels the strained film's.", "hse06_gap_eV": 4.7, "r2scan_rvv10_gap_without_spin_orbit_coupling_eV": 3.46, "spin_orbit_coupling_included": true, "bare_ionisation_energy_eV": 5.99, "bare_electron_affinity_eV": 1.28}, "fit": "6 cells of SrO₂(001) on 1 of Lu₂Sn₂O₇(110), with [100] along [1-10], in 74.1 Å² and 218 atoms; the film is strained by +2.5% and −3.4% in the plane and +0.5% along its normal", "values": {"valence_offset_eV": 0.84, "conduction_offset_eV": 1.09, "work_of_separation_J_per_m2": 0.96, "shortest_distance_across_A": 2.11, "interface_dipole_eV": -0.42, "alignment": "staggered (type II), with the lower conduction edge in Lu₂Sn₂O₇ and the higher valence edge in SrO₂"}, "standard_errors": {}, "definitions": {"valence_offset_eV": "The film's valence edge less the substrate's.", "conduction_offset_eV": "The film's conduction edge less the substrate's.", "work_of_separation_J_per_m2": "The energy to part the interface into two relaxed slabs, with the film still strained.", "shortest_distance_across_A": "The shortest distance between an atom of the substrate and one of the film.", "interface_dipole_eV": "How far joining raises the film's levels against the substrate's, from where a common vacuum level puts them."}, "search": ["the learned potential PET-MAD, with D3's dispersion, relaxed 32 placings, and has a work of separation of 0.91 J/m² for this one", "Lu₂Sn₂O₇ ends, before relaxing and in one cell of its face, in LuSnO₂, O₂ at 0.5 Å, Lu₂Sn₂O₆ at 2.0 Å (the cut goes through a plane of Lu₂Sn₂O₄, and leaves it partly filled, with LuSnO₂)", "SrO₂ ends, before relaxing and in one cell of its face, in O, Sr at 0.7 Å, O at 1.5 Å"], "other_endings": [], "bonding": "shortest distance across 2.11 Å (O–Lu, the film's atom first); contacts within 1.17 times their covalent radii and 0.7 Å of both atoms' shortest: O–Lu 1.3 per nm² at 2.11 Å, O–Sn 1.3 per nm² at 2.11 Å, Sr–O 5.4 per nm² at 2.53–2.91 Å", "structure": {"cell_A": [[7.241, 0.0, 0.0], [0.0, 10.24, 0.0], [0.0, 0.0, 51.84]], "symbols": "O O Lu Sn O O Lu Lu Sn Sn O O O O O O O O O O Lu Lu Sn Sn O O O O Lu Lu Sn Sn O O O O O O O O O O Lu Lu Sn Sn O O O O Lu Lu Sn Sn O O O O O O O O O O Lu Lu Sn Sn O O O O Lu Lu Sn Sn O O O O O O O O O O Lu Lu Sn Sn O O O O Lu Lu Sn Sn O O O O O O O O Lu Sn O O O Sr O O Sr O O Sr O O Sr O O Sr O O Sr O O Sr O O Sr O O Sr O O Sr O O Sr O O Sr O O Sr O O Sr O O Sr O O Sr O O Sr O O Sr O O Sr O O Sr O O Sr O O Sr O O Sr O O Sr O O Sr O O Sr O O Sr O O Sr O O Sr O O Sr O O Sr O O Sr O O Sr O O Sr O O Sr O O Sr O", "substrate_atoms": 110, "positions_from_the_learned_potential_A": [[5.52, 7.59, 6.75], [1.72, 7.59, 6.74], [3.62, 8.93, 7.05], [7.24, 8.69, 6.94], [1.47, 10.15, 7.08], [5.76, 10.15, 7.08], [1.82, 6.45, 8.75], [5.42, 6.45, 8.75], [1.73, 1.21, 8.61], [5.51, 1.21, 8.61], [3.62, 7.94, 8.84], [7.24, 5.31, 8.81], [7.24, 2.2, 8.53], [3.62, 0.84, 8.09], [7.24, 8.06, 8.81], [3.62, 5.1, 8.59], [1.66, 0.01, 10.24], [2.06, 2.61, 10.06], [5.17, 2.61, 10.05], [5.58, 0.01, 10.24], [7.24, 3.9, 10.36], [3.62, 8.85, 10.75], [0.0, 9.01, 10.55], [3.62, 3.92, 10.28], [5.68, 7.73, 10.87], [5.18, 5.11, 10.8], [2.05, 5.11, 10.79], [1.56, 7.73, 10.86], [5.41, 1.36, 12.31], [1.83, 1.36, 12.31], [5.45, 6.37, 12.35], [1.79, 6.37, 12.35], [7.24, 2.58, 12.28], [3.62, 0.04, 12.39], [3.62, 7.31, 12.38], [7.24, 5.46, 12.36], [3.62, 2.96, 12.24], [0.0, 9.95, 12.33], [5.19, 5.12, 13.91], [5.67, 7.68, 13.91], [1.57, 7.68, 13.91], [2.05, 5.12, 13.91], [3.62, 8.96, 14.15], [0.0, 3.84, 14.15], [3.62, 3.84, 14.15], [0.0, 8.96, 14.15], [2.05, 2.56, 14.39], [1.57, 0.0, 14.39], [5.67, 10.24, 14.39], [5.19, 2.56, 14.39], [1.81, 6.4, 15.96], [5.43, 6.4, 15.96], [1.81, 1.28, 15.96], [5.43, 1.28, 15.96], [3.62, 7.68, 15.96], [0.0, 5.12, 15.96], [0.0, 2.22, 15.96], [3.62, 0.34, 15.96], [0.0, 8.02, 15.96], [3.62, 4.78, 15.96], [1.57, 0.0, 17.53], [2.05, 2.56, 17.53], [5.19, 2.56, 17.53], [5.67, 0.0, 17.53], [0.0, 3.84, 17.77], [3.62, 8.96, 17.77], [0.0, 8.96, 17.77], [3.62, 3.84, 17.77], [5.67, 7.68, 18.01], [5.19, 5.12, 18.01], [2.05, 5.12, 18.01], [1.57, 7.68, 18.01], [5.41, 1.35, 19.6], [1.83, 1.37, 19.61], [5.45, 6.37, 19.57], [1.79, 6.37, 19.57], [0.0, 2.58, 19.63], [3.62, 0.04, 19.53], [3.62, 7.31, 19.54], [7.24, 5.45, 19.57], [3.62, 2.96, 19.68], [7.24, 9.96, 19.6], [5.18, 5.11, 21.12], [5.69, 7.72, 21.06], [1.55, 7.72, 21.06], [2.06, 5.11, 21.12], [3.62, 8.85, 21.17], [7.24, 3.91, 21.55], [3.62, 3.91, 21.64], [7.24, 9.01, 21.37], [2.06, 2.6, 21.86], [1.66, 0.0, 21.7], [5.58, 0.01, 21.7], [5.19, 2.61, 21.87], [1.83, 6.45, 23.15], [5.41, 6.45, 23.15], [1.73, 1.21, 23.31], [5.52, 1.22, 23.31], [3.62, 7.89, 23.04], [7.24, 5.31, 23.11], [0.0, 2.2, 23.42], [3.62, 0.86, 23.81], [0.0, 8.1, 23.13], [3.62, 5.08, 23.33], [1.49, 10.17, 24.88], [5.75, 10.16, 24.86], [3.65, 8.97, 24.85], [0.01, 8.69, 25.02], [5.51, 7.53, 25.15], [1.72, 7.52, 25.16], [1.83, 7.24, 45.1], [0.02, 8.95, 44.3], [1.83, 7.24, 43.59], [0.01, 8.96, 41.74], [5.45, 0.42, 40.99], [0.02, 8.95, 40.25], [5.45, 0.42, 38.41], [0.02, 8.95, 37.66], [5.45, 0.42, 36.91], [0.02, 8.95, 35.08], [5.45, 0.42, 34.33], [0.02, 8.95, 33.58], [5.45, 0.42, 31.74], [0.02, 8.95, 31.0], [5.46, 0.42, 30.25], [0.3, 8.73, 28.36], [5.34, 0.57, 27.66], [6.98, 9.18, 27.07], [1.83, 3.83, 45.1], [0.02, 5.53, 44.3], [1.83, 3.83, 43.59], [0.01, 5.54, 41.74], [5.45, 7.25, 40.99], [0.02, 5.54, 40.25], [5.45, 7.25, 38.41], [0.02, 5.54, 37.66], [5.45, 7.25, 36.91], [0.02, 5.54, 35.08], [5.45, 7.25, 34.33], [0.02, 5.54, 33.58], [5.45, 7.25, 31.74], [0.02, 5.54, 30.99], [5.44, 7.27, 30.25], [0.03, 5.46, 28.45], [5.5, 7.15, 27.66], [0.05, 5.52, 26.94], [1.83, 0.41, 45.1], [0.02, 2.12, 44.3], [1.83, 0.41, 43.59], [0.01, 2.13, 41.74], [5.45, 3.83, 40.99], [0.02, 2.13, 40.25], [5.45, 3.83, 38.41], [0.02, 2.13, 37.66], [5.45, 3.83, 36.91], [0.02, 2.13, 35.08], [5.45, 3.83, 34.33], [0.02, 2.13, 33.58], [5.45, 3.83, 31.74], [0.02, 2.13, 31.0], [5.44, 3.82, 30.26], [7.21, 2.12, 28.42], [5.46, 3.84, 27.69], [7.23, 2.19, 26.92], [5.45, 7.24, 45.1], [3.64, 8.95, 44.3], [5.45, 7.24, 43.59], [3.64, 8.96, 41.74], [1.83, 0.42, 40.99], [3.64, 8.95, 40.25], [1.83, 0.42, 38.41], [3.64, 8.95, 37.66], [1.83, 0.42, 36.91], [3.64, 8.95, 35.08], [1.83, 0.42, 34.33], [3.64, 8.95, 33.58], [1.83, 0.42, 31.74], [3.63, 8.95, 31.0], [1.83, 0.43, 30.25], [3.81, 8.9, 28.4], [1.73, 0.49, 27.63], [3.51, 9.08, 26.98], [5.45, 3.83, 45.1], [3.64, 5.53, 44.3], [5.45, 3.83, 43.59], [3.64, 5.54, 41.74], [1.83, 7.25, 40.99], [3.64, 5.54, 40.25], [1.83, 7.25, 38.41], [3.64, 5.54, 37.66], [1.83, 7.25, 36.91], [3.64, 5.54, 35.08], [1.83, 7.25, 34.33], [3.64, 5.54, 33.58], [1.83, 7.25, 31.74], [3.64, 5.54, 31.0], [1.83, 7.26, 30.25], [3.68, 5.47, 28.43], [1.95, 7.08, 27.63], [3.71, 5.46, 26.92], [5.45, 0.41, 45.1], [3.64, 2.12, 44.3], [5.45, 0.41, 43.59], [3.64, 2.13, 41.74], [1.83, 3.83, 40.99], [3.64, 2.13, 40.25], [1.83, 3.83, 38.41], [3.64, 2.13, 37.66], [1.83, 3.83, 36.91], [3.64, 2.13, 35.08], [1.83, 3.83, 34.33], [3.64, 2.13, 33.58], [1.83, 3.83, 31.74], [3.63, 2.13, 31.01], [1.83, 3.83, 30.26], [3.55, 2.15, 28.38], [1.81, 3.83, 27.68], [3.58, 2.15, 26.87]], "relaxed_positions_A": [[5.52, 7.59, 6.75], [1.72, 7.59, 6.74], [3.62, 8.93, 7.05], [7.24, 8.69, 6.94], [1.47, 10.15, 7.08], [5.76, 10.15, 7.08], [1.82, 6.45, 8.75], [5.42, 6.45, 8.75], [1.73, 1.21, 8.61], [5.51, 1.21, 8.61], [3.62, 7.94, 8.84], [7.24, 5.31, 8.81], [7.24, 2.2, 8.53], [3.62, 0.84, 8.09], [7.24, 8.06, 8.81], [3.62, 5.1, 8.59], [1.66, 0.01, 10.24], [2.06, 2.61, 10.06], [5.17, 2.61, 10.05], [5.58, 0.01, 10.24], [7.24, 3.9, 10.36], [3.62, 8.85, 10.75], [0.0, 9.01, 10.55], [3.62, 3.92, 10.28], [5.68, 7.73, 10.87], [5.18, 5.11, 10.8], [2.05, 5.11, 10.79], [1.56, 7.73, 10.86], [5.41, 1.36, 12.31], [1.83, 1.36, 12.31], [5.45, 6.37, 12.35], [1.79, 6.37, 12.35], [7.24, 2.58, 12.28], [3.62, 0.04, 12.39], [3.62, 7.31, 12.38], [7.24, 5.46, 12.36], [3.62, 2.96, 12.24], [0.0, 9.95, 12.33], [5.19, 5.12, 13.91], [5.67, 7.68, 13.91], [1.57, 7.68, 13.91], [2.05, 5.12, 13.91], [3.62, 8.96, 14.15], [0.0, 3.84, 14.15], [3.62, 3.84, 14.15], [0.0, 8.96, 14.15], [2.05, 2.56, 14.39], [1.57, 0.0, 14.39], [5.67, 10.24, 14.39], [5.19, 2.56, 14.39], [1.81, 6.4, 15.96], [5.43, 6.4, 15.96], [1.81, 1.28, 15.96], [5.43, 1.28, 15.96], [3.62, 7.68, 15.96], [0.0, 5.12, 15.96], [0.0, 2.22, 15.96], [3.62, 0.34, 15.96], [0.0, 8.02, 15.96], [3.62, 4.78, 15.96], [1.57, 0.0, 17.53], [2.05, 2.56, 17.53], [5.19, 2.56, 17.53], [5.67, 0.0, 17.53], [0.0, 3.84, 17.77], [3.62, 8.96, 17.77], [0.0, 8.96, 17.77], [3.62, 3.84, 17.77], [5.67, 7.68, 18.01], [5.19, 5.12, 18.01], [2.05, 5.12, 18.01], [1.57, 7.68, 18.01], [5.41, 1.36, 19.57], [1.83, 1.36, 19.58], [5.45, 6.37, 19.56], [1.79, 6.37, 19.56], [-0.0, 2.58, 19.61], [3.62, 0.05, 19.5], [3.62, 7.32, 19.53], [7.24, 5.44, 19.55], [3.62, 2.93, 19.67], [7.24, 9.98, 19.58], [5.18, 5.11, 21.11], [5.68, 7.73, 21.04], [1.56, 7.73, 21.04], [2.05, 5.11, 21.11], [3.62, 8.85, 21.14], [7.24, 3.92, 21.52], [3.62, 3.92, 21.61], [7.24, 9.02, 21.34], [2.04, 2.63, 21.85], [1.67, 0.02, 21.65], [5.57, 0.02, 21.65], [5.2, 2.64, 21.85], [1.83, 6.48, 23.1], [5.41, 6.47, 23.11], [1.73, 1.22, 23.27], [5.51, 1.22, 23.27], [3.62, 7.9, 22.99], [7.24, 5.35, 23.03], [-0.0, 2.19, 23.38], [3.62, 0.84, 23.77], [0.01, 8.09, 23.09], [3.62, 5.12, 23.29], [1.49, 10.16, 24.81], [5.74, 10.15, 24.8], [3.63, 8.98, 24.79], [0.0, 8.69, 24.97], [5.49, 7.54, 25.07], [1.74, 7.54, 25.09], [1.83, 7.23, 45.0], [0.02, 8.94, 44.2], [1.83, 7.23, 43.49], [0.01, 8.95, 41.64], [5.45, 0.41, 40.89], [0.02, 8.95, 40.15], [5.45, 0.41, 38.32], [0.02, 8.95, 37.57], [5.45, 0.41, 36.82], [0.02, 8.95, 34.98], [5.45, 0.41, 34.23], [0.02, 8.95, 33.48], [5.45, 0.41, 31.64], [0.02, 8.94, 30.91], [5.46, 0.4, 30.15], [0.32, 8.7, 28.27], [5.33, 0.57, 27.61], [6.97, 9.18, 27.01], [1.83, 3.82, 45.0], [0.02, 5.52, 44.2], [1.83, 3.82, 43.49], [0.01, 5.54, 41.64], [5.45, 7.24, 40.89], [0.02, 5.53, 40.15], [5.45, 7.24, 38.32], [0.02, 5.53, 37.57], [5.45, 7.24, 36.82], [0.02, 5.53, 34.98], [5.45, 7.24, 34.23], [0.02, 5.53, 33.48], [5.45, 7.24, 31.64], [0.03, 5.54, 30.89], [5.45, 7.26, 30.16], [0.04, 5.44, 28.37], [5.51, 7.13, 27.6], [0.06, 5.53, 26.87], [1.83, 0.4, 45.0], [0.02, 2.11, 44.2], [1.83, 0.41, 43.49], [0.01, 2.12, 41.64], [5.45, 3.83, 40.89], [0.02, 2.12, 40.15], [5.45, 3.83, 38.32], [0.02, 2.12, 37.57], [5.45, 3.83, 36.82], [0.02, 2.12, 34.98], [5.45, 3.83, 34.23], [0.02, 2.12, 33.48], [5.45, 3.83, 31.64], [0.02, 2.13, 30.91], [5.44, 3.8, 30.16], [7.22, 2.11, 28.35], [5.47, 3.83, 27.62], [7.23, 2.17, 26.85], [5.45, 7.23, 45.0], [3.64, 8.94, 44.2], [5.45, 7.23, 43.49], [3.64, 8.95, 41.64], [1.83, 0.41, 40.89], [3.64, 8.95, 40.15], [1.83, 0.41, 38.32], [3.64, 8.95, 37.57], [1.83, 0.41, 36.82], [3.64, 8.95, 34.98], [1.83, 0.41, 34.23], [3.64, 8.95, 33.48], [1.83, 0.41, 31.64], [3.63, 8.95, 30.92], [1.83, 0.41, 30.16], [3.8, 8.88, 28.31], [1.73, 0.48, 27.58], [3.52, 9.1, 26.89], [5.45, 3.82, 45.0], [3.64, 5.52, 44.2], [5.45, 3.82, 43.49], [3.64, 5.54, 41.64], [1.83, 7.24, 40.89], [3.64, 5.53, 40.15], [1.83, 7.24, 38.32], [3.64, 5.53, 37.57], [1.83, 7.24, 36.82], [3.64, 5.53, 34.98], [1.83, 7.24, 34.23], [3.64, 5.53, 33.48], [1.83, 7.24, 31.64], [3.65, 5.53, 30.9], [1.84, 7.25, 30.16], [3.69, 5.46, 28.36], [1.97, 7.07, 27.56], [3.72, 5.45, 26.85], [5.45, 0.4, 45.0], [3.64, 2.11, 44.2], [5.45, 0.41, 43.49], [3.64, 2.12, 41.64], [1.83, 3.83, 40.89], [3.64, 2.12, 40.15], [1.83, 3.83, 38.32], [3.64, 2.12, 37.57], [1.83, 3.83, 36.82], [3.64, 2.12, 34.98], [1.83, 3.83, 34.23], [3.64, 2.12, 33.48], [1.83, 3.83, 31.64], [3.64, 2.12, 30.91], [1.84, 3.82, 30.16], [3.55, 2.15, 28.3], [1.82, 3.82, 27.61], [3.58, 2.13, 26.8]], "largest_force_eV_per_A": 0.069}, "notes_on_the_results": {"warnings": ["Lu₂Sn₂O₇'s bare levels, and so the dipole, are those of its partly filled plane, and may be far from a real surface's. So may the line-up, where the crystals hardly bond."]}, "run_times": ["structure search with the learned potential PET-MAD and D3 (218 atoms): 492 s on 16 vCPUs (AMD EPYC).", "r²SCAN+rVV10 potentials and edges of a bulk crystal in our DFT code (22 atoms): 13 s on 16 vCPUs (Intel Xeon).", "HSE06 band edges of a bulk crystal in our DFT code (22 atoms): 126 s on 60 vCPUs (AMD EPYC).", "r²SCAN+rVV10 potentials and edges of a bulk crystal in our DFT code (3 atoms): 7 s on 16 vCPUs (Intel Xeon).", "HSE06 band edges of a bulk crystal in our DFT code (3 atoms): 8 s on 16 vCPUs (Intel Xeon).", "r²SCAN+rVV10 relaxation of a slab in our DFT code, 2 runs (110 to 218 atoms): 177 to 3,927 s each on 16 vCPUs (AMD EPYC, Intel Xeon).", "r²SCAN+rVV10 single point of a slab in our DFT code, 2 runs (110 to 218 atoms): 199 to 1,562 s each on 16 vCPUs (AMD EPYC, Intel Xeon).", "r²SCAN+rVV10 relaxation of a slab in our DFT code (108 atoms): 75 s on 16 vCPUs (Intel Xeon).", "r²SCAN+rVV10 single point of a slab in our DFT code (108 atoms): 69 s on 16 vCPUs (Intel Xeon)."]}